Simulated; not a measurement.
{"series": "Diffusion of H as an interstitial along grain boundaries of TiSi2 (C54)", "what_changes": "the boundary", "about": "These values are gathered from the members' own records, and the series may have further members that aren't given here. A pair of members is compared in the methods that have both. The methods disagree on it if two put it in opposite orders, each by more than any stated margin, and it's otherwise too close to tell if one is within that margin. Signs are counted likewise. A percentage is null where the mean size is within the margin. Agreement between methods doesn't show that they're right.", "quantities": [{"quantity": "migration barrier in the easiest direction, in eV", "methods_and_checks": ["r²SCAN forms and saddles in the DFT code, from a learned potential's search, with the other methods as single points on those structures, scaled to their own lattices. They're at 0 K, with one defect in a small periodic cell. Each migration barrier counts from the lowest state in its own cell, so a boundary that binds the mover can have a higher one than the crystal and still carry more. A migration barrier leaves out the cost of forming the defect. Antisites weren't sought beside a guest, while one of the host's own defects stands for any small group that was found with that atom less or more. Too few measurements could be compared to pass or fail our migration barriers in conducting compounds. The mean error of r²SCAN was 1.56 eV for 3 loosely measured activation energies of guests in films of TiN (205% of their size, with all of ours too high). Such measurements disagree widely, and a film may have open gaps between its grains."], "members": [{"member": "(011) twin boundary", "r²SCAN": 0.84, "PBEsol": 0.85, "RPBE": 0.77}, {"member": "(101) twin boundary", "r²SCAN": 0.44, "PBEsol": 0.49, "RPBE": 0.42}, {"member": "(131) twin boundary", "r²SCAN": 0.77, "PBEsol": 0.86, "RPBE": 0.72}, {"member": "(113) twin boundary", "r²SCAN": 0.89, "PBEsol": 0.9, "RPBE": 0.84}], "agreement": {"margin": 0.05, "all methods": {"on_each_member's_sign": {"agree": 4, "disagree": 0}, "on_each_pair's_order": {"agree": 3, "disagree": 0, "too_close_to_tell": 3}}, "PBEsol against r²SCAN": {"on_each_member's_sign": {"agree": 4, "disagree": 0}, "on_each_pair's_order": {"agree": 3, "disagree": 0, "too_close_to_tell": 3}, "mean_difference": 0.04, "mean_absolute_difference_as_percent_of_the_mean_size": 5.4, "mean_absolute_difference_in_changes_between_members_as_percent_of_their_mean_size": 19.7}, "RPBE against r²SCAN": {"on_each_member's_sign": {"agree": 4, "disagree": 0}, "on_each_pair's_order": {"agree": 4, "disagree": 0, "too_close_to_tell": 2}, "mean_difference": -0.0475, "mean_absolute_difference_as_percent_of_the_mean_size": 6.5, "mean_absolute_difference_in_changes_between_members_as_percent_of_their_mean_size": 10.6}}}, {"quantity": "segregation energy of the lowest state, in eV (negative where it's bound)", "methods_and_checks": ["r²SCAN forms and saddles in the DFT code, from a learned potential's search, with the other methods as single points on those structures, scaled to their own lattices. They're at 0 K, with one defect in a small periodic cell. Each migration barrier counts from the lowest state in its own cell, so a boundary that binds the mover can have a higher one than the crystal and still carry more. A migration barrier leaves out the cost of forming the defect. Antisites weren't sought beside a guest, while one of the host's own defects stands for any small group that was found with that atom less or more. Too few measurements could be compared to pass or fail our migration barriers in conducting compounds. The mean error of r²SCAN was 1.56 eV for 3 loosely measured activation energies of guests in films of TiN (205% of their size, with all of ours too high). Such measurements disagree widely, and a film may have open gaps between its grains."], "members": [{"member": "(011) twin boundary", "r²SCAN": -0.45, "PBEsol": -0.48, "RPBE": -0.43}, {"member": "(101) twin boundary", "r²SCAN": 0.07, "PBEsol": 0.05, "RPBE": 0.06}, {"member": "(131) twin boundary", "r²SCAN": -0.27, "PBEsol": -0.33, "RPBE": -0.28}, {"member": "(113) twin boundary", "r²SCAN": -0.6, "PBEsol": -0.59, "RPBE": -0.57}], "agreement": {"margin": 0.05, "all methods": {"on_each_member's_sign": {"agree": 3, "disagree": 0, "too_close_to_tell": 1}, "on_each_pair's_order": {"agree": 6, "disagree": 0}}, "PBEsol against r²SCAN": {"on_each_member's_sign": {"agree": 3, "disagree": 0, "too_close_to_tell": 1}, "on_each_pair's_order": {"agree": 6, "disagree": 0}, "mean_difference": -0.025, "mean_absolute_difference_as_percent_of_the_mean_size": 8.6, "mean_absolute_difference_in_changes_between_members_as_percent_of_their_mean_size": 10.0}, "RPBE against r²SCAN": {"on_each_member's_sign": {"agree": 4, "disagree": 0}, "on_each_pair's_order": {"agree": 6, "disagree": 0}, "mean_difference": 0.0075, "mean_absolute_difference_as_percent_of_the_mean_size": 5.0, "mean_absolute_difference_in_changes_between_members_as_percent_of_their_mean_size": 6.8}}}, {"quantity": "migration barrier in the easiest direction less the perfect crystal's, in eV", "methods_and_checks": ["r²SCAN forms and saddles in the DFT code, from a learned potential's search, with the other methods as single points on those structures, scaled to their own lattices. They're at 0 K, with one defect in a small periodic cell. Each migration barrier counts from the lowest state in its own cell, so a boundary that binds the mover can have a higher one than the crystal and still carry more. A migration barrier leaves out the cost of forming the defect. Antisites weren't sought beside a guest, while one of the host's own defects stands for any small group that was found with that atom less or more. Too few measurements could be compared to pass or fail our migration barriers in conducting compounds. The mean error of r²SCAN was 1.56 eV for 3 loosely measured activation energies of guests in films of TiN (205% of their size, with all of ours too high). Such measurements disagree widely, and a film may have open gaps between its grains."], "members": [{"member": "(011) twin boundary", "r²SCAN": 0.45, "PBEsol": 0.41, "RPBE": 0.38}, {"member": "(101) twin boundary", "r²SCAN": 0.05, "PBEsol": 0.05, "RPBE": 0.04}, {"member": "(131) twin boundary", "r²SCAN": 0.38, "PBEsol": 0.42, "RPBE": 0.34}, {"member": "(113) twin boundary", "r²SCAN": 0.5, "PBEsol": 0.46, "RPBE": 0.46}], "agreement": {"margin": 0.05, "all methods": {"on_each_member's_sign": {"agree": 3, "disagree": 0, "too_close_to_tell": 1}, "on_each_pair's_order": {"agree": 3, "disagree": 0, "too_close_to_tell": 3}}, "PBEsol against r²SCAN": {"on_each_member's_sign": {"agree": 3, "disagree": 0, "too_close_to_tell": 1}, "on_each_pair's_order": {"agree": 3, "disagree": 0, "too_close_to_tell": 3}, "mean_difference": -0.01, "mean_absolute_difference_as_percent_of_the_mean_size": 8.7, "mean_absolute_difference_in_changes_between_members_as_percent_of_their_mean_size": 19.7}, "RPBE against r²SCAN": {"on_each_member's_sign": {"agree": 3, "disagree": 0, "too_close_to_tell": 1}, "on_each_pair's_order": {"agree": 4, "disagree": 0, "too_close_to_tell": 2}, "mean_difference": -0.04, "mean_absolute_difference_as_percent_of_the_mean_size": 11.6, "mean_absolute_difference_in_changes_between_members_as_percent_of_their_mean_size": 12.7}}}, {"quantity": "activation energy of that mover's dilute flux in the easiest direction less the perfect crystal's, in eV (with the segregation energy counted)", "methods_and_checks": ["r²SCAN forms and saddles in the DFT code, from a learned potential's search, with the other methods as single points on those structures, scaled to their own lattices. They're at 0 K, with one defect in a small periodic cell. Each migration barrier counts from the lowest state in its own cell, so a boundary that binds the mover can have a higher one than the crystal and still carry more. A migration barrier leaves out the cost of forming the defect. Antisites weren't sought beside a guest, while one of the host's own defects stands for any small group that was found with that atom less or more. Too few measurements could be compared to pass or fail our migration barriers in conducting compounds. The mean error of r²SCAN was 1.56 eV for 3 loosely measured activation energies of guests in films of TiN (205% of their size, with all of ours too high). Such measurements disagree widely, and a film may have open gaps between its grains."], "members": [{"member": "(011) twin boundary", "r²SCAN": 0.0, "PBEsol": -0.06, "RPBE": -0.05}, {"member": "(101) twin boundary", "r²SCAN": 0.12, "PBEsol": 0.1, "RPBE": 0.1}, {"member": "(131) twin boundary", "r²SCAN": 0.1, "PBEsol": 0.09, "RPBE": 0.07}, {"member": "(113) twin boundary", "r²SCAN": -0.1, "PBEsol": -0.14, "RPBE": -0.11}], "agreement": {"margin": 0.05, "all methods": {"on_each_member's_sign": {"agree": 3, "disagree": 0, "too_close_to_tell": 1}, "on_each_pair's_order": {"agree": 5, "disagree": 0, "too_close_to_tell": 1}}, "PBEsol against r²SCAN": {"on_each_member's_sign": {"agree": 3, "disagree": 0, "too_close_to_tell": 1}, "on_each_pair's_order": {"agree": 5, "disagree": 0, "too_close_to_tell": 1}, "mean_difference": -0.0325, "mean_absolute_difference_as_percent_of_the_mean_size": 40.6, "mean_absolute_difference_in_changes_between_members_as_percent_of_their_mean_size": 22.4}, "RPBE against r²SCAN": {"on_each_member's_sign": {"agree": 3, "disagree": 0, "too_close_to_tell": 1}, "on_each_pair's_order": {"agree": 5, "disagree": 0, "too_close_to_tell": 1}, "mean_difference": -0.0275, "mean_absolute_difference_as_percent_of_the_mean_size": 34.4, "mean_absolute_difference_in_changes_between_members_as_percent_of_their_mean_size": 17.1}}}]}